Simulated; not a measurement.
{"material": "Pnma Ca₂Ge(001) on P4/nmm LaSF(001)", "family": "junctions of semiconductors and insulators", "design": {"substrate": "LaSF", "film": "Ca2Ge", "fit": 1}, "method": "One abrupt interface between two stoichiometric slabs in vacuum, at 0 K, with the film strained to the substrate. Indices are on the axes of each space group's standard setting. Each crystal was relaxed beforehand in r²SCAN+rVV10 in VASP. The learned potential PET-MAD ranked its faces and endings, and with D3 chose the arrangement, and but for magnetic metals and some other magnets set the film's thinning and inner displacements and each slab's far face, which DFT holds as they are. r²SCAN+rVV10 in our DFT code (PAW, 480 eV, dipole correction) relaxed up to 6 Å on each side of the interface, and the same atoms of each slab alone, for up to three pairs of endings. The values are those of the pair with the highest work of separation less the cost of its two cuts, which is the potential's less what the bare slabs gain in DFT. Band edges are those of the unstrained bulk crystals in HSE06, plus any spin–orbit shift from r²SCAN in VASP, lined up by the atoms' potentials in each slab's middle, and followed to the interface along any field there.", "check_against_measurements": {"summary": "The valence offsets were compared with published measurements on 103 pairs, whatever face was measured, and the conduction offsets on 40, many of them derived from measured gaps. They were 0.91 and 0.93 eV off (root mean square). Half of the valence offsets were within 0.38 eV, but 19 missed by over 1 eV, and the worst by 3.9 eV. Sorted afterwards, those with a face that is said to be made neutral by a partly filled plane, or with a warning of a field, did no better than predicting no change, and those with a gap of over 6 eV were about 1.2 eV off. The work and the dipole are unchecked. About a fifth of the library was added after this comparison: most of its magnets, ordered alloys and semimetals, every crystal of over 24 atoms, and those with Pr, Nd or a noble gas.", "properties": {"valence offset": {"bar": "missed, with a mean error in a change of 0.92 eV, against a bar of 0.35 and 1.76 for predicting no change", "least_change_taken_as_resolved": "0.95 eV"}, "conduction offset": {"bar": "missed, with a mean error in a change of 0.70 eV, against a bar of 0.35 and 1.42 for predicting no change", "least_change_taken_as_resolved": "0.95 eV"}}}, "warnings": ["Nothing tests how far the two crystals would react in time, or whether this interface could be grown. Other faces, endings or oxygen contents can give very different values."], "caution": "Some of these results are doubtful; see the notes after them.", "substrate": {"formula": "LaSF", "space_group": "P4/nmm", "lattice_lengths_A": [4.039, 4.039, 6.932], "face": "(001)", "cells_in_the_ending": 1, "outer_planes_before_relaxing": "S, La at 0.8 Å, F₂ at 2.4 Å", "on_the_relaxed_bare_face": "each element's outermost atom lies at a depth of 0.0 Å for S, 0.9 Å for La and 2.5 Å for F", "hse06_gap_eV": 2.35, "r2scan_rvv10_gap_without_spin_orbit_coupling_eV": 1.82, "spin_orbit_coupling_included": true, "bare_ionisation_energy_eV": 7.01, "bare_electron_affinity_eV": 4.66}, "film": {"formula": "Ca2Ge", "space_group": "Pnma", "lattice_lengths_A": [7.615, 4.823, 8.999], "face": "(001)", "cells_in_the_ending": 1, "outer_planes_before_relaxing": "Ca, CaGe at 0.8 Å, CaGe at 2.4 Å", "on_the_relaxed_bare_face": "each element's outermost atom lies at a depth of 0.0 Å for Ca and 0.6 Å for Ge", "note": "The lattice lengths are the unstrained crystal's, and the bare levels the strained film's.", "hse06_gap_eV": 0.69, "r2scan_rvv10_gap_without_spin_orbit_coupling_eV": 0.56, "spin_orbit_coupling_included": true, "bare_ionisation_energy_eV": 2.79, "bare_electron_affinity_eV": 2.1}, "fit": "3 cells of Ca₂Ge(001) on 7 of LaSF(001), with [1-10] along [120], in 114.2 Å² and 216 atoms; the film is strained by +4.5% and −0.9% in the plane and −0.9% along its normal", "values": {"valence_offset_eV": 2.71, "conduction_offset_eV": 1.05, "work_of_separation_J_per_m2": 0.87, "shortest_distance_across_A": 2.7, "interface_dipole_eV": -1.51, "alignment": "a broken gap (type III), with the lower conduction edge in LaSF and the higher valence edge in Ca₂Ge"}, "standard_errors": {"valence_offset_eV": 0.2, "conduction_offset_eV": 0.2, "interface_dipole_eV": 0.2}, "definitions": {"valence_offset_eV": "The film's valence edge less the substrate's.", "conduction_offset_eV": "The film's conduction edge less the substrate's.", "work_of_separation_J_per_m2": "The energy to part the interface into two relaxed slabs, with the film still strained.", "shortest_distance_across_A": "The shortest distance between an atom of the substrate and one of the film.", "interface_dipole_eV": "How far joining raises the film's levels against the substrate's, from where a common vacuum level puts them.", "standard_errors": "Rough allowances for tied endings, a field in a slab, charge in r²SCAN's bands or a semimetal's gap on the k-mesh. They aren't statistical, and leave out the method's own error."}, "search": ["the learned potential PET-MAD, with D3's dispersion, relaxed 32 placings, and has a work of separation of 1.01 J/m² for this one", "LaSF ends, before relaxing and in one cell of its face, in S, La at 0.8 Å, F₂ at 2.4 Å", "Ca₂Ge ends, before relaxing and in one cell of its face, in Ca, CaGe at 0.8 Å, CaGe at 2.4 Å"], "other_endings": [], "bonding": "shortest distance across 2.70 Å (Ca–S, the film's atom first); contacts within 1.17 times their covalent radii and 0.7 Å of both atoms' shortest: Ca–S 7.0 per nm² at 2.70–3.22 Å, Ge–La 1.8 per nm² at 3.65–3.79 Å", "structure": {"cell_A": [[4.039, 8.077, 0.0], [-12.116, 4.039, 0.0], [0.0, 0.0, 56.0]], "symbols": "S La F F La S S La F F La S S La F F La S S La F F La S S La F F La S S La F F La S S La F F La S S La F F La S S La F F La S S La F F La S S La F F La S S La F F La S S La F F La S S La F F La S S La F F La S S La F F La S S La F F La S S La F F La S S La F F La S S La F F La S S La F F La S Ca Ge Ca Ca Ge Ca Ca Ge Ca Ca Ge Ca Ca Ge Ca Ca Ge Ca Ca Ge Ca Ca Ge Ca Ca Ge Ca Ca Ge Ca Ca Ge Ca Ca Ge Ca Ca Ge Ca Ca Ge Ca Ca Ge Ca Ca Ge Ca Ca Ge Ca Ca Ge Ca Ca Ge Ca Ca Ge Ca Ca Ge Ca Ca Ge Ca Ca Ge Ca Ca Ge Ca Ca Ge Ca Ca Ge Ca Ca Ge Ca Ca Ge Ca Ca Ge Ca Ca Ge Ca", "substrate_atoms": 126, "positions_from_the_learned_potential_A": [[-6.06, 4.04, 7.09], [-8.07, 6.05, 7.98], [-8.07, 4.03, 9.6], [-6.06, 6.05, 9.6], [-6.06, 4.04, 11.2], [-8.08, 6.06, 12.03], [-6.06, 4.04, 14.13], [-8.08, 6.06, 14.96], [-8.08, 4.04, 16.55], [-6.06, 6.06, 16.55], [-6.06, 4.04, 18.14], [-8.08, 6.06, 18.96], [-6.06, 4.04, 21.07], [-8.1, 6.06, 21.83], [-8.12, 4.09, 23.54], [-6.1, 6.09, 23.49], [-6.08, 4.03, 24.88], [-8.02, 6.12, 26.17], [-6.06, 8.08, 7.09], [-8.07, 10.09, 7.98], [-8.07, 8.07, 9.6], [-6.06, 10.09, 9.6], [-6.06, 8.08, 11.2], [-8.08, 10.1, 12.03], [-6.06, 8.08, 14.13], [-8.08, 10.1, 14.96], [-8.08, 8.08, 16.55], [-6.06, 10.1, 16.55], [-6.06, 8.08, 18.14], [-8.08, 10.1, 18.96], [-6.06, 8.08, 21.07], [-8.04, 10.09, 21.82], [-8.06, 8.04, 23.53], [-6.03, 10.11, 23.6], [-6.01, 8.1, 25.05], [-8.14, 10.02, 25.98], [-2.02, 4.04, 7.09], [-4.03, 6.05, 7.98], [-4.03, 4.03, 9.6], [-2.02, 6.05, 9.6], [-2.02, 4.04, 11.2], [-4.04, 6.06, 12.03], [-2.02, 4.04, 14.13], [-4.04, 6.06, 14.96], [-4.04, 4.04, 16.55], [-2.02, 6.06, 16.55], [-2.02, 4.04, 18.14], [-4.04, 6.06, 18.96], [-2.02, 4.04, 21.07], [-4.02, 6.05, 21.84], [-4.01, 3.97, 23.54], [-1.98, 6.06, 23.57], [-1.99, 4.07, 25.26], [-4.1, 6.02, 25.84], [-2.02, 8.08, 7.09], [-4.03, 10.09, 7.98], [-4.03, 8.07, 9.6], [-2.02, 10.09, 9.6], [-2.02, 8.08, 11.2], [-4.04, 10.1, 12.03], [-2.02, 8.08, 14.13], [-4.04, 10.1, 14.96], [-4.04, 8.08, 16.55], [-2.02, 10.1, 16.55], [-2.02, 8.08, 18.14], [-4.04, 10.1, 18.96], [-2.02, 8.08, 21.07], [-4.05, 10.11, 21.83], [-4.02, 8.11, 23.53], [-1.97, 10.07, 23.5], [-2.03, 8.08, 25.05], [-3.89, 10.21, 26.05], [-10.09, 4.04, 7.09], [0.0, 2.01, 7.98], [-8.07, 12.11, 9.6], [-10.09, 6.05, 9.6], [-10.09, 4.04, 11.2], [0.0, 2.02, 12.03], [-10.1, 4.04, 14.13], [0.0, 2.02, 14.96], [0.0, 0.0, 16.55], [-10.1, 6.06, 16.55], [-10.1, 4.04, 18.14], [0.0, 2.02, 18.96], [-10.1, 4.04, 21.07], [0.0, 2.02, 21.85], [-8.02, 12.08, 23.52], [-10.09, 6.02, 23.6], [-10.1, 4.05, 25.31], [-0.14, 1.98, 25.98], [-10.09, 8.08, 7.09], [0.0, 6.05, 7.98], [0.01, 4.03, 9.6], [2.02, 6.05, 9.6], [-10.09, 8.08, 11.2], [-0.0, 6.06, 12.03], [2.02, 4.04, 14.13], [-0.0, 6.06, 14.96], [0.0, 4.04, 16.55], [2.02, 6.06, 16.55], [2.02, 4.04, 18.14], [-0.0, 6.06, 18.96], [2.02, 4.04, 21.07], [-0.02, 6.04, 21.82], [-0.01, 4.05, 23.55], [2.03, 6.02, 23.46], [-10.11, 8.05, 24.98], [0.13, 6.15, 26.03], [2.02, 8.08, 7.09], [-4.03, 2.01, 7.98], [0.01, 8.07, 9.6], [-2.02, 2.02, 9.6], [2.02, 8.08, 11.2], [-4.04, 2.02, 12.03], [2.02, 8.08, 14.13], [-4.04, 2.02, 14.96], [0.0, 8.08, 16.55], [-2.02, 2.02, 16.55], [2.02, 8.08, 18.14], [-4.04, 2.02, 18.96], [2.02, 8.08, 21.07], [-4.03, 2.03, 21.81], [-0.03, 8.11, 23.52], [-2.08, 2.06, 23.52], [2.04, 8.07, 24.82], [-4.11, 1.97, 26.27], [-3.75, 3.16, 48.91], [0.24, 8.37, 48.28], [0.39, 2.79, 48.34], [-1.88, 9.92, 46.82], [-1.8, 4.32, 46.74], [-2.22, 1.23, 45.97], [1.17, 3.26, 44.65], [-5.08, 2.33, 44.01], [-2.44, 3.93, 43.78], [0.91, 8.76, 42.41], [-0.48, 2.28, 42.18], [-2.66, 9.46, 41.52], [-3.33, 3.39, 40.21], [0.19, 8.34, 39.55], [0.24, 2.7, 39.32], [-1.76, 9.99, 37.95], [-1.72, 4.35, 37.72], [-2.24, 1.21, 37.06], [1.13, 3.23, 35.75], [-5.08, 2.33, 35.09], [-2.44, 3.93, 34.86], [0.91, 8.76, 33.5], [-0.48, 2.28, 33.27], [-2.65, 9.45, 32.53], [-3.41, 3.34, 31.28], [0.19, 8.36, 30.58], [0.31, 2.75, 30.39], [-1.97, 9.91, 28.66], [-1.85, 4.32, 28.99], [-1.99, 1.51, 28.29], [-6.44, 7.2, 48.91], [-6.49, 4.33, 48.28], [-2.3, 6.83, 48.34], [-8.61, 5.88, 46.82], [-4.49, 8.36, 46.74], [-4.91, 5.27, 45.97], [-1.53, 7.3, 44.65], [-7.78, 6.37, 44.01], [-5.13, 7.97, 43.78], [-5.82, 4.72, 42.41], [-3.17, 6.32, 42.18], [-9.39, 5.42, 41.52], [-6.02, 7.43, 40.21], [-6.54, 4.3, 39.55], [-2.45, 6.74, 39.32], [-8.49, 5.95, 37.95], [-4.41, 8.38, 37.72], [-4.93, 5.25, 37.06], [-1.57, 7.27, 35.75], [-7.78, 6.37, 35.09], [-5.13, 7.97, 34.86], [-5.82, 4.72, 33.5], [-3.17, 6.32, 33.27], [-9.44, 5.4, 32.55], [-6.07, 7.38, 31.35], [-6.5, 4.25, 30.6], [-2.39, 6.81, 30.44], [-8.58, 5.86, 28.89], [-4.55, 8.29, 29.05], [-4.6, 5.44, 28.44], [2.98, 7.2, 48.91], [-9.18, 8.37, 48.28], [-5.0, 10.87, 48.34], [0.81, 5.88, 46.82], [-11.22, 4.32, 46.74], [-7.6, 9.31, 45.97], [-8.26, 3.26, 44.65], [1.65, 6.37, 44.01], [-7.82, 12.01, 43.78], [-8.51, 8.76, 42.41], [-5.87, 10.36, 42.18], [0.04, 5.42, 41.52], [3.4, 7.43, 40.21], [-9.23, 8.34, 39.55], [-5.15, 10.78, 39.32], [0.93, 5.95, 37.95], [-11.14, 4.35, 37.72], [-7.62, 9.29, 37.06], [-8.3, 3.23, 35.75], [1.65, 6.37, 35.09], [-7.82, 12.01, 34.86], [-8.51, 8.76, 33.5], [-5.87, 10.36, 33.27], [0.05, 5.39, 32.53], [3.32, 7.45, 31.26], [-9.28, 8.36, 30.61], [-5.04, 10.82, 30.45], [0.66, 5.9, 28.78], [-11.12, 4.3, 29.03], [-7.38, 9.49, 28.54]], "relaxed_positions_A": [[-6.06, 4.04, 7.09], [-8.07, 6.05, 7.98], [-8.07, 4.03, 9.6], [-6.06, 6.05, 9.6], [-6.06, 4.04, 11.2], [-8.08, 6.06, 12.03], [-6.06, 4.04, 14.13], [-8.08, 6.06, 14.96], [-8.08, 4.04, 16.55], [-6.06, 6.06, 16.55], [-6.06, 4.04, 18.14], [-8.08, 6.06, 18.96], [-6.06, 4.04, 21.07], [-8.1, 6.05, 21.83], [-8.12, 4.08, 23.51], [-6.11, 6.09, 23.47], [-6.08, 4.02, 24.86], [-8.04, 6.1, 26.09], [-6.06, 8.08, 7.09], [-8.07, 10.09, 7.98], [-8.07, 8.07, 9.6], [-6.06, 10.09, 9.6], [-6.06, 8.08, 11.2], [-8.08, 10.1, 12.03], [-6.06, 8.08, 14.13], [-8.08, 10.1, 14.96], [-8.08, 8.08, 16.55], [-6.06, 10.1, 16.55], [-6.06, 8.08, 18.14], [-8.08, 10.1, 18.96], [-6.06, 8.08, 21.07], [-8.04, 10.09, 21.84], [-8.07, 8.04, 23.5], [-6.02, 10.1, 23.58], [-6.01, 8.09, 25.06], [-8.13, 10.01, 25.92], [-2.02, 4.04, 7.09], [-4.03, 6.05, 7.98], [-4.03, 4.03, 9.6], [-2.02, 6.05, 9.6], [-2.02, 4.04, 11.2], [-4.04, 6.06, 12.03], [-2.02, 4.04, 14.13], [-4.04, 6.06, 14.96], [-4.04, 4.04, 16.55], [-2.02, 6.06, 16.55], [-2.02, 4.04, 18.14], [-4.04, 6.06, 18.96], [-2.02, 4.04, 21.07], [-4.02, 6.05, 21.86], [-4.02, 3.97, 23.5], [-1.98, 6.05, 23.55], [-1.99, 4.06, 25.25], [-4.1, 6.0, 25.8], [-2.02, 8.08, 7.09], [-4.03, 10.09, 7.98], [-4.03, 8.07, 9.6], [-2.02, 10.09, 9.6], [-2.02, 8.08, 11.2], [-4.04, 10.1, 12.03], [-2.02, 8.08, 14.13], [-4.04, 10.1, 14.96], [-4.04, 8.08, 16.55], [-2.02, 10.1, 16.55], [-2.02, 8.08, 18.14], [-4.04, 10.1, 18.96], [-2.02, 8.08, 21.07], [-4.06, 10.1, 21.85], [-4.02, 8.1, 23.51], [-1.98, 10.05, 23.48], [-2.02, 8.06, 25.03], [-3.87, 10.18, 26.02], [-10.09, 4.04, 7.09], [0.0, 2.01, 7.98], [-8.07, 12.11, 9.6], [-10.09, 6.05, 9.6], [-10.09, 4.04, 11.2], [0.0, 2.02, 12.03], [-10.1, 4.04, 14.13], [0.0, 2.02, 14.96], [0.0, 0.0, 16.55], [-10.1, 6.06, 16.55], [-10.1, 4.04, 18.14], [0.0, 2.02, 18.96], [-10.1, 4.04, 21.07], [0.0, 2.02, 21.86], [-8.02, 12.08, 23.49], [-10.1, 6.02, 23.57], [-10.12, 4.04, 25.3], [-0.14, 1.97, 25.94], [-10.09, 8.08, 7.09], [0.0, 6.05, 7.98], [0.01, 4.03, 9.6], [2.02, 6.05, 9.6], [-10.09, 8.08, 11.2], [0.0, 6.06, 12.03], [2.02, 4.04, 14.13], [0.0, 6.06, 14.96], [0.0, 4.04, 16.55], [2.02, 6.06, 16.55], [2.02, 4.04, 18.14], [0.0, 6.06, 18.96], [2.02, 4.04, 21.07], [-0.02, 6.04, 21.82], [-0.01, 4.05, 23.53], [2.04, 6.02, 23.44], [-10.1, 8.04, 24.96], [0.16, 6.12, 25.99], [2.02, 8.08, 7.09], [-4.03, 2.01, 7.98], [0.01, 8.07, 9.6], [-2.02, 2.02, 9.6], [2.02, 8.08, 11.2], [-4.04, 2.02, 12.03], [2.02, 8.08, 14.13], [-4.04, 2.02, 14.96], [0.0, 8.08, 16.55], [-2.02, 2.02, 16.55], [2.02, 8.08, 18.14], [-4.04, 2.02, 18.96], [2.02, 8.08, 21.07], [-4.03, 2.03, 21.81], [-0.03, 8.09, 23.49], [-2.09, 2.04, 23.5], [2.04, 8.06, 24.81], [-4.1, 1.96, 26.2], [-3.76, 3.21, 48.85], [0.24, 8.42, 48.22], [0.38, 2.84, 48.28], [-1.89, 9.97, 46.76], [-1.8, 4.37, 46.68], [-2.22, 1.28, 45.9], [1.16, 3.31, 44.59], [-5.09, 2.38, 43.94], [-2.44, 3.98, 43.71], [0.9, 8.81, 42.35], [-0.49, 2.33, 42.12], [-2.66, 9.51, 41.46], [-3.33, 3.44, 40.14], [0.19, 8.39, 39.48], [0.23, 2.75, 39.26], [-1.77, 10.04, 37.89], [-1.72, 4.39, 37.66], [-2.24, 1.26, 37.0], [1.12, 3.28, 35.69], [-5.09, 2.38, 35.03], [-2.44, 3.98, 34.8], [0.9, 8.81, 33.43], [-0.49, 2.33, 33.2], [-2.64, 9.49, 32.53], [-3.4, 3.39, 31.23], [0.19, 8.4, 30.52], [0.3, 2.8, 30.34], [-1.97, 9.94, 28.62], [-1.86, 4.36, 28.89], [-1.99, 1.54, 28.25], [-6.45, 7.25, 48.85], [-6.5, 4.38, 48.22], [-2.31, 6.88, 48.28], [-8.62, 5.93, 46.76], [-4.49, 8.41, 46.68], [-4.92, 5.32, 45.9], [-1.53, 7.35, 44.59], [-7.78, 6.42, 43.94], [-5.14, 8.02, 43.71], [-5.83, 4.77, 42.35], [-3.18, 6.37, 42.12], [-9.39, 5.47, 41.46], [-6.03, 7.48, 40.14], [-6.54, 4.35, 39.48], [-2.46, 6.79, 39.26], [-8.5, 6.0, 37.89], [-4.42, 8.43, 37.66], [-4.93, 5.3, 37.0], [-1.57, 7.32, 35.69], [-7.78, 6.42, 35.03], [-5.14, 8.02, 34.8], [-5.83, 4.77, 33.43], [-3.18, 6.37, 33.2], [-9.46, 5.45, 32.53], [-6.08, 7.44, 31.32], [-6.49, 4.28, 30.52], [-2.39, 6.86, 30.38], [-8.56, 5.92, 28.85], [-4.6, 8.32, 28.95], [-4.61, 5.46, 28.4], [2.97, 7.25, 48.85], [-9.19, 8.42, 48.22], [-5.0, 10.92, 48.28], [0.81, 5.93, 46.76], [-11.23, 4.37, 46.68], [-7.61, 9.36, 45.9], [-8.26, 3.31, 44.59], [1.64, 6.42, 43.94], [-7.83, 12.05, 43.71], [-8.52, 8.81, 42.35], [-5.87, 10.41, 42.12], [0.03, 5.47, 41.46], [3.4, 7.48, 40.14], [-9.23, 8.39, 39.48], [-5.15, 10.83, 39.26], [0.92, 6.0, 37.89], [-11.15, 4.39, 37.66], [-7.63, 9.34, 37.0], [-8.3, 3.28, 35.69], [1.64, 6.42, 35.03], [-7.83, 12.05, 34.8], [-8.52, 8.81, 33.43], [-5.87, 10.41, 33.2], [0.04, 5.44, 32.52], [3.31, 7.5, 31.21], [-9.29, 8.41, 30.56], [-5.04, 10.87, 30.39], [0.66, 5.95, 28.75], [-11.13, 4.35, 28.94], [-7.43, 9.54, 28.5]], "largest_force_eV_per_A": 0.029}, "notes_on_the_results": {"warnings": ["The slab of LaSF carries a field, by which its levels are put 0.16 eV lower at the interface than in its middle. The values are less sure for that.", "In r²SCAN's narrower gaps the two crystals' bands overlap, so charge that passes between them may make the offsets too small."]}, "run_times": ["structure search with the learned potential PET-MAD and D3 (216 atoms): 204 s on 16 vCPUs (AMD EPYC).", "r²SCAN+rVV10 potentials and edges of a bulk crystal in our DFT code, 2 runs (6 to 12 atoms): 6 to 9 s each on 16 vCPUs (AMD EPYC, Intel Xeon).", "HSE06 band edges of a bulk crystal in our DFT code, 2 runs (6 to 12 atoms): 10 to 19 s each on 16 vCPUs (AMD EPYC, Intel Xeon).", "r²SCAN+rVV10 relaxation of a slab in our DFT code, 3 runs (90 to 216 atoms): 66 to 1,205 s each on 16 vCPUs (Intel Xeon).", "r²SCAN+rVV10 single point of a slab in our DFT code (216 atoms): 380 s on 60 vCPUs (Intel Xeon).", "r²SCAN+rVV10 single point of a slab in our DFT code, 2 runs (90 to 126 atoms): 34 to 117 s each on 16 vCPUs (AMD EPYC, Intel Xeon)."]}